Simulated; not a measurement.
{"material": "P-43m Cu₃VS₄(110) on Cmc2₁ Si₂N₂O(110)", "family": "junctions of semiconductors and insulators", "design": {"substrate": "Si2N2O", "film": "Cu3VS4", "fit": 1}, "method": "One abrupt interface between two stoichiometric slabs in vacuum, at 0 K, with the film strained to the substrate. Indices are on the axes of each space group's standard setting. Each crystal was relaxed beforehand in r²SCAN+rVV10 in VASP. The learned potential PET-MAD ranked its faces and endings, and with D3 chose the arrangement, and but for magnetic metals and some other magnets set the film's thinning and inner displacements and each slab's far face, which DFT holds as they are. r²SCAN+rVV10 in our DFT code (PAW, 480 eV, dipole correction) relaxed up to 6 Å on each side of the interface, and the same atoms of each slab alone, for up to three pairs of endings. The values are those of the pair with the highest work of separation less the cost of its two cuts, which is the potential's less what the bare slabs gain in DFT. That pair's bare film is then compared, by its shape, with a table, made once beforehand, of the substrates that this library's calculations relaxed for the same cut of its face. Here the most like of them lies clearly above the lowest in a cell that tiles this one, of those with no more paired anions. So the film is also started from that lowest slab, strained to fit, and relaxed and run in the same way as the search's. It ends 0.23 J/m² lower, so the work of separation, the film's bare levels and the dipole are that film's. The field that carries the film's band edges to the interface in the joined cell is still fitted with the search's own film. Band edges are those of the unstrained bulk crystals in HSE06, plus any spin–orbit shift, lined up by the atoms' potentials in each slab's middle, and followed to the interface along any field there. The spin–orbit shifts of Cu₃VS₄ are from r²SCAN in VASP.", "check_against_measurements": {"summary": "The valence offsets were compared with published measurements on 103 pairs, whatever face was measured, and the conduction offsets on 40, many of them derived from measured gaps. They were 0.91 and 0.93 eV off (root mean square). Half of the valence offsets were within 0.38 eV, but 19 missed by over 1 eV, and the worst by 3.9 eV. Sorted afterwards, those with a face that is said to be made neutral by a partly filled plane, or with a warning of a field, did no better than predicting no change, and those with a gap of over 6 eV were about 1.2 eV off. The work and the dipole are unchecked. About a fifth of the library was added after this comparison: most of its magnets, ordered alloys and semimetals, every crystal of over 24 atoms, and those with Pr, Nd or a noble gas.", "properties": {"valence offset": {"bar": "missed, with a mean error in a change of 0.92 eV, against a bar of 0.35 and 1.76 for predicting no change", "least_change_taken_as_resolved": "0.95 eV"}, "conduction offset": {"bar": "missed, with a mean error in a change of 0.70 eV, against a bar of 0.35 and 1.42 for predicting no change", "least_change_taken_as_resolved": "0.95 eV"}}}, "warnings": ["Nothing tests how far the two crystals would react in time, or whether this interface could be grown. Other faces, endings or oxygen contents can give very different values."], "caution": "Some of these results are doubtful; see the notes after them.", "substrate": {"formula": "Si2N2O", "space_group": "Cmc2_1", "lattice_lengths_A": [8.874, 5.489, 4.849], "face": "(110)", "cells_in_the_ending": 1, "outer_planes_before_relaxing": "SiN, O at 0.6 Å, N at 1.2 Å, Si₂ at 1.6 Å", "on_the_relaxed_bare_face": "each element's outermost atom lies at a depth of 0.0 Å for N, 0.4 Å for Si and 0.5 Å for O", "hse06_gap_eV": 6.65, "r2scan_rvv10_gap_without_spin_orbit_coupling_eV": 5.54, "spin_orbit_coupling_included": false, "bare_ionisation_energy_eV": 7.83, "bare_electron_affinity_eV": 1.18}, "film": {"formula": "Cu3VS4", "space_group": "P-43m", "lattice_lengths_A": [5.342, 5.342, 5.342], "face": "(110)", "cells_in_the_ending": 1, "outer_planes_before_relaxing": "CuS, CuVS₂ at 1.9 Å (the cut goes through a plane of Cu₂S₂, and leaves it partly filled, with CuS)", "on_the_relaxed_bare_face": "each element's outermost atom lies at a depth of 0.0 Å for S, 1.7 Å for V and 1.7 Å for Cu", "note": "The lattice lengths are the unstrained crystal's, and the bare levels the strained film's.", "hse06_gap_eV": 2.0, "r2scan_rvv10_gap_without_spin_orbit_coupling_eV": 1.19, "spin_orbit_coupling_included": true, "bare_ionisation_energy_eV": 7.17, "bare_electron_affinity_eV": 5.16}, "fit": "2 cells of Cu₃VS₄(110) on 3 of Si₂N₂O(110), with [001] along [1-10], in 75.9 Å² and 216 atoms; the film is strained by −2.3% and −3.7% in the plane and +2.6% along its normal", "values": {"valence_offset_eV": 1.23, "conduction_offset_eV": -3.42, "work_of_separation_J_per_m2": 0.86, "shortest_distance_across_A": 1.86, "interface_dipole_eV": 0.56, "alignment": "straddling (type I), with the lower conduction edge in Cu₃VS₄ and the higher valence edge in Cu₃VS₄"}, "standard_errors": {}, "definitions": {"valence_offset_eV": "The film's valence edge less the substrate's.", "conduction_offset_eV": "The film's conduction edge less the substrate's.", "work_of_separation_J_per_m2": "The energy to part the interface into two relaxed slabs, with the film still strained.", "shortest_distance_across_A": "The shortest distance between an atom of the substrate and one of the film.", "interface_dipole_eV": "How far joining raises the film's levels against the substrate's, from where a common vacuum level puts them."}, "search": ["the learned potential PET-MAD, with D3's dispersion, relaxed 32 placings, and has a work of separation of 1.13 J/m² for this one, against its own bare slabs", "Si₂N₂O ends, before relaxing and in one cell of its face, in SiN, O at 0.6 Å, N at 1.2 Å, Si₂ at 1.6 Å", "Cu₃VS₄ ends, before relaxing and in one cell of its face, in CuS, CuVS₂ at 1.9 Å (the cut goes through a plane of Cu₂S₂, and leaves it partly filled, with CuS)"], "other_endings": [], "bonding": "shortest distance across 1.86 Å (Cu–N, the film's atom first); contacts within 1.17 times their covalent radii and 0.7 Å of both atoms' shortest: Cu–N 2.6 per nm² at 1.86–1.94 Å, S–Si 2.6 per nm² at 2.17–2.24 Å, Cu–Si 1.3 per nm² at 2.57 Å", "structure": {"cell_A": [[0.0, 5.217, 0.0], [-14.547, 0.0, 0.0], [0.0, 0.0, 56.0]], "symbols": "N Si O N Si Si N O Si N N Si O N Si Si N O Si N N Si O N Si Si N O Si N N Si O N Si Si N O Si N N Si O N Si Si N O Si N N Si O N Si Si N O Si N N Si O N Si Si N O Si N N Si O N Si Si N O Si N N Si O N Si Si N O Si N N Si O N Si Si N O Si N N Si O N Si Si N O Si N N Si O N Si Si N O Si N Cu S Cu V S S S Cu Cu S Cu V S S S Cu Cu S Cu V S S S Cu Cu S Cu V S S S Cu Cu S Cu V S S S Cu Cu S Cu V S S S Cu Cu S Cu V S S S Cu Cu S Cu V S S S Cu Cu S Cu V S S S Cu Cu S Cu V S S S Cu Cu S Cu V S S S Cu Cu S Cu V S S S Cu", "substrate_atoms": 120, "positions_from_the_learned_potential_A": [[-8.97, 2.26, 7.04], [-7.47, 2.62, 7.46], [-6.88, 4.1, 7.57], [-6.52, 1.46, 8.2], [-4.82, 1.68, 8.44], [-7.27, 0.01, 8.72], [-8.95, 0.19, 9.01], [-9.48, 2.77, 9.68], [-4.85, 4.31, 10.13], [-6.53, 4.71, 10.19], [-8.95, 4.51, 11.67], [-7.28, 4.88, 11.73], [-7.02, 1.17, 12.26], [-6.52, 3.77, 12.82], [-4.85, 4.01, 13.14], [-7.27, 2.33, 13.37], [-8.95, 2.56, 13.69], [-9.44, 5.16, 14.25], [-4.85, 1.45, 14.79], [-6.52, 1.84, 14.85], [-8.95, 1.61, 16.33], [-7.27, 1.99, 16.39], [-7.02, 3.5, 16.93], [-6.52, 0.89, 17.49], [-4.85, 1.12, 17.8], [-7.27, 4.66, 18.04], [-8.95, 4.89, 18.36], [-9.44, 2.27, 18.92], [-4.84, 3.78, 19.47], [-6.52, 4.15, 19.5], [-8.94, 3.97, 20.97], [-7.25, 4.33, 21.03], [-6.99, 0.64, 21.48], [-6.52, 3.24, 22.15], [-4.84, 3.45, 22.51], [-7.22, 1.75, 22.65], [-8.92, 1.95, 22.87], [-9.27, 4.52, 23.59], [-4.97, 0.9, 24.13], [-6.61, 1.24, 24.12], [-4.12, 2.26, 7.04], [-2.62, 2.62, 7.46], [-2.03, 4.1, 7.57], [-1.67, 1.46, 8.2], [-14.52, 1.68, 8.44], [-2.42, 0.01, 8.72], [-4.1, 0.19, 9.01], [-4.63, 2.77, 9.68], [-0.0, 4.31, 10.13], [-1.68, 4.71, 10.19], [-4.1, 4.51, 11.67], [-2.43, 4.88, 11.73], [-2.17, 1.17, 12.26], [-1.68, 3.77, 12.82], [-0.0, 4.01, 13.14], [-2.43, 2.33, 13.37], [-4.1, 2.56, 13.69], [-4.59, 5.16, 14.25], [-0.0, 1.45, 14.79], [-1.68, 1.84, 14.85], [-4.1, 1.61, 16.33], [-2.43, 1.99, 16.39], [-2.17, 3.5, 16.93], [-1.68, 0.89, 17.49], [-0.0, 1.12, 17.8], [-2.43, 4.66, 18.04], [-4.1, 4.89, 18.36], [-4.59, 2.27, 18.92], [-0.01, 3.79, 19.46], [-1.68, 4.2, 19.54], [-4.1, 3.92, 21.01], [-2.43, 4.33, 21.11], [-2.22, 0.6, 21.72], [-1.68, 3.19, 22.17], [-0.01, 3.41, 22.45], [-2.42, 1.77, 22.86], [-4.11, 2.03, 23.15], [-4.58, 4.63, 23.6], [-0.03, 0.86, 24.01], [-1.6, 1.33, 24.28], [-13.82, 2.26, 7.04], [-12.32, 2.62, 7.46], [-11.73, 4.1, 7.57], [-11.37, 1.46, 8.2], [-9.67, 1.68, 8.44], [-12.12, 0.01, 8.72], [-13.8, 0.19, 9.01], [-14.33, 2.77, 9.68], [-9.7, 4.31, 10.13], [-11.38, 4.71, 10.19], [-13.8, 4.51, 11.67], [-12.13, 4.88, 11.73], [-11.87, 1.17, 12.26], [-11.37, 3.77, 12.82], [-9.7, 4.01, 13.14], [-12.12, 2.33, 13.37], [-13.8, 2.56, 13.69], [-14.29, 5.16, 14.25], [-9.7, 1.45, 14.79], [-11.37, 1.84, 14.85], [-13.8, 1.61, 16.33], [-12.12, 1.99, 16.39], [-11.87, 3.5, 16.93], [-11.37, 0.89, 17.49], [-9.7, 1.12, 17.8], [-12.12, 4.66, 18.04], [-13.8, 4.89, 18.36], [-14.29, 2.27, 18.92], [-9.7, 3.79, 19.44], [-11.37, 4.15, 19.5], [-13.8, 3.93, 20.99], [-12.14, 4.36, 21.04], [-11.91, 0.7, 21.45], [-11.37, 3.27, 22.15], [-9.69, 3.42, 22.41], [-12.11, 1.78, 22.69], [-13.78, 1.98, 22.99], [-14.26, 4.56, 23.56], [-9.85, 0.79, 23.62], [-11.34, 1.18, 24.04], [-4.31, 1.9, 48.57], [-2.41, 0.91, 48.96], [-2.36, 4.75, 47.15], [-2.31, 2.15, 47.12], [-4.2, 3.43, 47.02], [-7.83, 3.38, 47.12], [-2.3, 0.87, 45.32], [-7.78, 2.23, 45.16], [-4.13, 2.17, 45.13], [-5.97, 0.87, 45.01], [-5.96, 4.74, 43.2], [-5.97, 2.12, 43.2], [-7.78, 3.39, 43.2], [-4.16, 3.39, 43.2], [-5.97, 0.87, 41.39], [-4.16, 2.19, 41.26], [-7.79, 2.19, 41.26], [-2.34, 0.87, 41.14], [-2.33, 4.74, 39.33], [-2.33, 2.12, 39.33], [-4.14, 3.39, 39.32], [-7.8, 3.39, 39.33], [-2.33, 0.87, 37.51], [-7.79, 2.19, 37.38], [-4.15, 2.19, 37.39], [-5.97, 0.87, 37.26], [-5.96, 4.74, 35.45], [-5.97, 2.12, 35.45], [-7.78, 3.39, 35.45], [-4.16, 3.39, 35.45], [-5.97, 0.87, 33.64], [-4.16, 2.19, 33.51], [-7.79, 2.19, 33.51], [-2.34, 0.87, 33.39], [-2.32, 4.74, 31.61], [-2.35, 2.14, 31.62], [-4.16, 3.44, 31.68], [-7.81, 3.36, 31.48], [-2.42, 0.86, 29.83], [-7.82, 2.23, 29.4], [-4.31, 2.12, 29.9], [-6.05, 0.85, 29.38], [-5.75, 4.79, 27.48], [-5.62, 2.18, 27.68], [-7.52, 3.37, 27.35], [-4.04, 3.48, 28.15], [-4.38, 0.89, 26.21], [-7.15, 2.2, 25.6], [-11.58, 1.9, 48.57], [-9.68, 0.91, 48.96], [-9.63, 4.75, 47.15], [-9.58, 2.15, 47.12], [-11.47, 3.43, 47.02], [-0.55, 3.38, 47.12], [-9.58, 0.87, 45.32], [-0.51, 2.23, 45.16], [-11.4, 2.17, 45.13], [-13.24, 0.87, 45.01], [-13.24, 4.74, 43.2], [-13.24, 2.12, 43.2], [-0.5, 3.39, 43.2], [-11.44, 3.39, 43.2], [-13.24, 0.87, 41.39], [-11.43, 2.19, 41.26], [-0.52, 2.19, 41.26], [-9.61, 0.87, 41.14], [-9.6, 4.74, 39.33], [-9.61, 2.12, 39.33], [-11.41, 3.39, 39.32], [-0.53, 3.39, 39.33], [-9.61, 0.87, 37.51], [-0.52, 2.19, 37.38], [-11.43, 2.19, 37.39], [-13.25, 0.87, 37.26], [-13.24, 4.74, 35.45], [-13.24, 2.12, 35.45], [-0.5, 3.39, 35.45], [-11.44, 3.39, 35.45], [-13.24, 0.87, 33.64], [-11.43, 2.19, 33.51], [-0.52, 2.19, 33.51], [-9.61, 0.87, 33.39], [-9.61, 4.74, 31.54], [-9.62, 2.11, 31.52], [-11.42, 3.38, 31.54], [-0.52, 3.39, 31.58], [-9.65, 0.88, 29.69], [-0.6, 2.18, 29.66], [-11.52, 2.19, 29.57], [-13.35, 0.85, 29.47], [-13.46, 4.69, 27.7], [-13.45, 2.11, 27.66], [-0.76, 3.36, 27.71], [-11.67, 3.31, 27.6], [-13.47, 0.81, 25.92], [-1.15, 2.11, 25.99]], "relaxed_positions_A": [[-8.97, 2.26, 7.04], [-7.47, 2.62, 7.46], [-6.88, 4.1, 7.57], [-6.52, 1.46, 8.2], [-4.82, 1.68, 8.44], [-7.27, 0.01, 8.72], [-8.95, 0.19, 9.01], [-9.48, 2.77, 9.68], [-4.85, 4.31, 10.13], [-6.53, 4.71, 10.19], [-8.95, 4.51, 11.67], [-7.28, 4.88, 11.73], [-7.02, 1.17, 12.26], [-6.52, 3.77, 12.82], [-4.85, 4.01, 13.14], [-7.27, 2.33, 13.37], [-8.95, 2.56, 13.69], [-9.44, 5.16, 14.25], [-4.85, 1.45, 14.79], [-6.52, 1.84, 14.85], [-8.95, 1.61, 16.33], [-7.27, 1.99, 16.39], [-7.02, 3.5, 16.93], [-6.52, 0.89, 17.49], [-4.85, 1.12, 17.8], [-7.27, 4.66, 18.04], [-8.95, 4.89, 18.36], [-9.44, 2.27, 18.92], [-4.84, 3.78, 19.46], [-6.52, 4.15, 19.5], [-8.95, 3.96, 20.98], [-7.26, 4.33, 21.04], [-7.0, 0.64, 21.5], [-6.52, 3.24, 22.16], [-4.85, 3.46, 22.51], [-7.23, 1.75, 22.66], [-8.93, 1.96, 22.92], [-9.26, 4.52, 23.6], [-4.98, 0.9, 24.14], [-6.62, 1.25, 24.14], [-4.12, 2.26, 7.04], [-2.62, 2.62, 7.46], [-2.03, 4.1, 7.57], [-1.67, 1.46, 8.2], [-14.52, 1.68, 8.44], [-2.42, 0.01, 8.72], [-4.1, 0.19, 9.01], [-4.63, 2.77, 9.68], [-0.0, 4.31, 10.13], [-1.68, 4.71, 10.19], [-4.1, 4.51, 11.67], [-2.43, 4.88, 11.73], [-2.17, 1.17, 12.26], [-1.68, 3.77, 12.82], [-0.0, 4.01, 13.14], [-2.43, 2.33, 13.37], [-4.1, 2.56, 13.69], [-4.59, 5.16, 14.25], [-0.0, 1.45, 14.79], [-1.68, 1.84, 14.85], [-4.1, 1.61, 16.33], [-2.43, 1.99, 16.39], [-2.17, 3.5, 16.93], [-1.68, 0.89, 17.49], [-0.0, 1.12, 17.8], [-2.43, 4.66, 18.04], [-4.1, 4.89, 18.36], [-4.59, 2.27, 18.92], [-0.01, 3.79, 19.46], [-1.68, 4.19, 19.54], [-4.11, 3.92, 21.02], [-2.43, 4.33, 21.11], [-2.22, 0.61, 21.71], [-1.69, 3.2, 22.18], [-0.01, 3.41, 22.46], [-2.42, 1.77, 22.86], [-4.11, 2.03, 23.15], [-4.6, 4.63, 23.62], [-0.03, 0.85, 24.0], [-1.61, 1.32, 24.28], [-13.82, 2.26, 7.04], [-12.32, 2.62, 7.46], [-11.73, 4.1, 7.57], [-11.37, 1.46, 8.2], [-9.67, 1.68, 8.44], [-12.12, 0.01, 8.72], [-13.8, 0.19, 9.01], [-14.33, 2.77, 9.68], [-9.7, 4.31, 10.13], [-11.38, 4.71, 10.19], [-13.8, 4.51, 11.67], [-12.13, 4.88, 11.73], [-11.87, 1.17, 12.26], [-11.37, 3.77, 12.82], [-9.7, 4.01, 13.14], [-12.12, 2.33, 13.37], [-13.8, 2.56, 13.69], [-14.29, 5.16, 14.25], [-9.7, 1.45, 14.79], [-11.37, 1.84, 14.85], [-13.8, 1.61, 16.33], [-12.12, 1.99, 16.39], [-11.87, 3.5, 16.93], [-11.37, 0.89, 17.49], [-9.7, 1.12, 17.8], [-12.12, 4.66, 18.04], [-13.8, 4.89, 18.36], [-14.29, 2.27, 18.92], [-9.71, 3.78, 19.44], [-11.38, 4.15, 19.51], [-13.81, 3.93, 20.99], [-12.14, 4.36, 21.04], [-11.92, 0.7, 21.44], [-11.37, 3.28, 22.16], [-9.69, 3.42, 22.43], [-12.11, 1.77, 22.69], [-13.79, 1.97, 22.98], [-14.26, 4.55, 23.59], [-9.87, 0.78, 23.65], [-11.36, 1.15, 24.05], [-4.3, 1.9, 48.56], [-2.4, 0.9, 48.94], [-2.35, 4.75, 47.14], [-2.29, 2.14, 47.1], [-4.18, 3.43, 47.01], [-7.81, 3.38, 47.1], [-2.29, 0.87, 45.3], [-7.77, 2.23, 45.14], [-4.12, 2.17, 45.11], [-5.96, 0.87, 44.99], [-5.95, 4.74, 43.19], [-5.96, 2.12, 43.19], [-7.76, 3.39, 43.18], [-4.15, 3.39, 43.19], [-5.96, 0.87, 41.37], [-4.14, 2.19, 41.25], [-7.78, 2.19, 41.25], [-2.32, 0.87, 41.12], [-2.31, 4.74, 39.31], [-2.32, 2.12, 39.31], [-4.12, 3.39, 39.31], [-7.78, 3.39, 39.31], [-2.32, 0.87, 37.5], [-7.78, 2.19, 37.37], [-4.14, 2.19, 37.37], [-5.96, 0.87, 37.25], [-5.95, 4.74, 35.44], [-5.96, 2.12, 35.44], [-7.76, 3.39, 35.43], [-4.15, 3.39, 35.43], [-5.96, 0.87, 33.62], [-4.14, 2.19, 33.49], [-7.78, 2.19, 33.5], [-2.32, 0.87, 33.37], [-2.32, 4.74, 31.59], [-2.34, 2.14, 31.6], [-4.15, 3.44, 31.67], [-7.79, 3.37, 31.47], [-2.4, 0.86, 29.81], [-7.83, 2.24, 29.4], [-4.28, 2.13, 29.87], [-6.04, 0.87, 29.38], [-5.7, 4.79, 27.54], [-5.6, 2.17, 27.64], [-7.49, 3.4, 27.36], [-4.0, 3.47, 28.12], [-4.36, 0.89, 26.22], [-7.19, 2.28, 25.57], [-11.57, 1.9, 48.56], [-9.67, 0.9, 48.94], [-9.62, 4.75, 47.14], [-9.57, 2.14, 47.1], [-11.46, 3.43, 47.01], [-0.54, 3.38, 47.1], [-9.56, 0.87, 45.3], [-0.49, 2.23, 45.14], [-11.39, 2.17, 45.11], [-13.23, 0.87, 44.99], [-13.22, 4.74, 43.19], [-13.23, 2.12, 43.19], [-0.49, 3.39, 43.18], [-11.42, 3.39, 43.19], [-13.23, 0.87, 41.37], [-11.41, 2.19, 41.25], [-0.5, 2.19, 41.25], [-9.59, 0.87, 41.12], [-9.59, 4.74, 39.31], [-9.59, 2.12, 39.31], [-11.4, 3.39, 39.31], [-0.51, 3.39, 39.31], [-9.59, 0.87, 37.5], [-0.5, 2.19, 37.37], [-11.41, 2.19, 37.37], [-13.23, 0.87, 37.25], [-13.22, 4.74, 35.44], [-13.23, 2.12, 35.44], [-0.49, 3.39, 35.43], [-11.42, 3.39, 35.43], [-13.23, 0.87, 33.62], [-11.41, 2.19, 33.49], [-0.5, 2.19, 33.5], [-9.59, 0.87, 33.37], [-9.59, 4.75, 31.52], [-9.61, 2.12, 31.52], [-11.41, 3.39, 31.54], [-0.52, 3.39, 31.57], [-9.64, 0.9, 29.69], [-0.59, 2.18, 29.65], [-11.5, 2.21, 29.57], [-13.33, 0.86, 29.49], [-13.45, 4.71, 27.7], [-13.42, 2.13, 27.67], [-0.73, 3.36, 27.71], [-11.64, 3.36, 27.62], [-13.44, 0.85, 25.92], [-1.09, 2.1, 25.99]], "largest_force_eV_per_A": 0.054}, "notes_on_the_results": {"warnings": ["Cu₃VS₄'s bare levels, and so the dipole, are those of its partly filled plane, and may be far from a real surface's. So may the line-up, where the crystals hardly bond.", "The joined cell has rearranged, moving an atom of S in Cu₃VS₄ by 1.6 Å, and another search could end elsewhere.", "The crystals have begun to react or mix, and the values include that. These atoms have lost at least half of their shortest bonds to their own crystal, and are bonded to the other: 1 Cu of Cu₃VS₄ (from S to N).", "Alone, the slab of Cu₃VS₄ has rearranged, moving an atom of Cu by 4.0 Å. Its bare levels are that slab's, and the work is measured against it.", "The joined cell is the search's own, and wasn't started again from the lower bare film, so it may not be the lowest. A lower one would have a higher work, and could have another line-up and dipole.", "The comparison with measurements had each search's own bare slabs and joined cell, so it doesn't test a work that is found this way."]}, "run_times": ["structure search with the learned potential PET-MAD and D3 (216 atoms): 971 s on 16 vCPUs (AMD EPYC).", "r²SCAN+rVV10 potentials and edges of a bulk crystal in our DFT code, 2 runs (8 to 10 atoms): 8 to 12 s each on 16 vCPUs (AMD EPYC).", "HSE06 band edges of a bulk crystal in our DFT code, 2 runs (8 to 10 atoms): 7 to 13 s each on 16 vCPUs (AMD EPYC).", "r²SCAN+rVV10 relaxation of a slab in our DFT code, 3 runs (96 to 216 atoms): 107 to 838 s each on 16 vCPUs (AMD EPYC).", "r²SCAN+rVV10 single point of a slab in our DFT code, 3 runs (96 to 216 atoms): 34 to 273 s each on 16 vCPUs (AMD EPYC).", "r²SCAN+rVV10 relaxation of the film that starts from the table's slab in our DFT code (96 atoms): 125 s on 16 vCPUs (Intel Xeon).", "r²SCAN+rVV10 single point of the film that starts from the table's slab in our DFT code (96 atoms): 135 s on 16 vCPUs (Intel Xeon).", "HSE06 band edges of Si₂N₂O, at listed points and over the zone, in our DFT code (10 atoms): 11 s on 16 vCPUs (AMD EPYC).", "HSE06 band edges of Cu₃VS₄, at listed points and over the zone, in our DFT code (8 atoms): 15 s on 16 vCPUs (Intel Xeon)."]}